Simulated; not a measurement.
{"reaction": "NiCp2 + CH3SH → Ni(CH3S)Cp + CpH", "what": "Protolysis in the gas: the CH3S of CH3SH takes the place of Cp on Ni, and that leaves with its H.", "abbreviations": {"CpH": "cyclopentadiene, C5H6", "Cp": "cyclopentadienyl, C5H5"}, "about": "One reaction of two uncharged molecules in the gas. The first is a precursor for atomic layer or chemical vapour deposition, a fragment of one or the product of its earlier exchanges, and the other a co-reactant, etchant, by-product or radical that it may meet. Such reactions run where doses overlap, and are only analogues of those on a surface. The reaction was listed by rule, so the same pair may react faster in another way, and its molecules may never have been made. Each is taken as a monomer, though some, such as BH3 and many of Al's, dimerise. Formulas show which atoms are joined, and no multiple bonds.", "method": {"program": "PySCF 2.15.1, in Gaussian basis sets with density fitting. Elements beyond Kr have scalar-relativistic core potentials, and lighter ones no relativity.", "search": "The learned potential OrbMol-v2 searched each molecule's shapes, conformers and spins. It sought the path from random guesses with the bonds half made, and by drawing the free molecules together, and followed each saddle down on both sides. Isomers of one complex are taken to interconvert freely.", "structures": "The lowest few forms of each molecule and the lowest path's saddles were relaxed in ωB97X-D3(BJ), in def2-TZVP with def2-SVP on C and H. So were that path's intermediates, and the reactants' complex and the deepest one where the potential binds them by over 34 kJ/mol, in one whole spin. That functional also gave the harmonic vibrations (by finite differences), the dipoles, the Mayer bond orders and the Hirshfeld charges, whose free atoms are spherical, spin-restricted Hartree–Fock ones.", "energies": "Single points on those structures in def2-TZVPD, with no counterpoise correction. ωB97M-V is the main method, and each molecule has the spin that is lowest in it. Open shells are unrestricted, and so is a singlet saddle, pair's complex or molecule with a partly filled d shell, where ωB97X-D3(BJ) finds that lower. Those states were tested for stability only in that functional, from which the others start. The d⁰ molecules of Cr, Ru and Os were tested too, unless a doubt says otherwise, but are taken as open shells only where all four functionals prefer that by 8 kJ/mol or more, since exact exchange favours it. Other singlet molecules are restricted and untested. r²SCAN has no exact exchange, and usually puts barriers too low. Spin–orbit coupling is left out, but for the levels of free O, OH and halogen atoms, which are from separate first-order PBE0 runs in our DFT code.", "thermal_terms": "Ideal gases at 1 bar, of rigid rotors with unscaled harmonic vibrations, each in one conformer. The entropy of modes under about 100 cm⁻¹ is damped by Grimme's formula. All the methods share these terms.", "rates": "Transition-state theory from the free reactants over each saddle, with Eckart's tunnelling. That is in series with their meeting, as hard spheres 5 Å across, and with the products' parting, by detailed balance with such a meeting (or for a single product, with its falling apart at kT/h). They're forward rates, in the limit of high pressure, with any complex in a steady state. An error of 10 kJ/mol changes one eightfold at 300 °C. The shared entropies' error can be tenfold too, and isn't in the spread."}, "known_errors": ["Against measurements on small molecules, ωB97M-V missed three of our five marks. Its reaction enthalpies are off by 7 kJ/mol on average (8%) in 27 cases with no transition metal, which passed, and by 20 (24%) in 14 with one, which missed. Its 16 rates of abstraction are off threefold on average, which passed. Its 12 other rates are off twentyfold, and their changes between like cases by 106%, which missed. The worst are its only two of transition metals: Ti(NMe2)4 with NH3 is ten million times too slow, for no known reason, and Fe(CO)4 with H2, which changes spin, 20,000 times too fast. Its 20 activation energies are off by 7 kJ/mol (42%), which missed. In that order CCSD(T), which lacks that Ti case, is off by 6%, 16%, elevenfold, eightfold and 21%. Four more cases have no calculated rate. Nearly all the rates are of silanes and germanes, and none is of Mo, W, Ru, Rh or Ir, nor of an exchange between centres, a silylation, an addition to an oxo or a transfer of O.", "In 47 random cases with a rate, most of them small, a separate search from other random starts gave one over ten times higher in 1 (2%), by 300,000 times, and over ten times lower in 2.", "DFT refines only the potential's lowest saddle for a stage, unless that fails. "], "molecules": {"NiCp2": {"spin": "triplet", "other_spins_over_it_kJ_mol": {"singlet, as one determinant that mixes spins (⟨S²⟩ is 1.01 in ωB97M-V), so the pure spin's gap can be twice this": {"ωB97M-V": 43.0, "PW6B95-D3(BJ)": 38.5, "PBE0-D3(BJ)": 39.2, "r²SCAN-D4": 33.5}}, "reacting_bonds": ["Ni–C 2.19 Å, order 0.37; summed over that group's 5 donor atoms, 1.87"], "charges_e": ["Ni +0.23"], "dipole_D": 0.0, "symmetry_number": 10}, "CH3SH": {"spin": "singlet", "reacting_bonds": ["H–S 1.34 Å, order 0.98"], "dipole_D": 1.59, "symmetry_number": 1}, "Ni(CH3S)Cp": {"spin": "triplet", "other_spins_over_it_kJ_mol": {"singlet, as one determinant that mixes spins (⟨S²⟩ is 0.99 in ωB97M-V), so the pure spin's gap can be twice this": {"ωB97M-V": 41.2, "PW6B95-D3(BJ)": 36.4, "PBE0-D3(BJ)": 36.9, "r²SCAN-D4": 29.0}}, "reacting_bonds": ["Ni–S 2.13 Å, order 1.15"], "charges_e": ["Ni +0.22"], "dipole_D": 2.46, "symmetry_number": 1}, "CpH": {"spin": "singlet", "reacting_bonds": ["H–C 1.11 Å, order 0.92"], "dipole_D": 0.49, "symmetry_number": 2}}, "reaction_enthalpy_at_298_K_kJ_mol": {"ωB97M-V": 68.9, "PW6B95-D3(BJ)": 69.8, "PBE0-D3(BJ)": 59.8, "r²SCAN-D4": 62.3, "range": "10.0 kJ/mol, 15% of their mean size", "signs": "agree"}, "of_which_zero_point_kJ_mol": 5.7, "reaction_entropy_at_298_K_J_mol_K": 35.1, "ωB97M-V_reaction_free_energy_at_1_bar_kJ_mol": {"100 °C": 56.1, "200 °C": 53.3, "300 °C": 50.6, "400 °C": 48.0}, "paths": [{"whole_spin": "triplet", "tries": 160, "path": "The lowest found. A lower one may exist.", "stages": [{"saddle_between": "the reactants' complex and the products' complex, by descents on the potential, whose saddle is like this one", "imaginary_mode_cm-1": "947i", "enthalpy_over_the_free_reactants_at_298_K_kJ_mol": {"ωB97M-V": 75.2, "PW6B95-D3(BJ)": 72.3, "PBE0-D3(BJ)": 48.8, "r²SCAN-D4": 45.3, "range": "29.9 kJ/mol, 50% of their mean size", "signs": "agree"}, "of_which_zero_point_kJ_mol": -5.0, "entropy_at_298_K_J_mol_K": -146.2, "parting": ["Ni–C 2.37 Å, order 0.27; summed over that group's 5 donor atoms, 0.71", "H–S 1.71 Å, order 0.43"], "forming": ["Ni–S 2.28 Å, order 0.71", "H–C 1.34 Å, order 0.48"], "charge_on_the_first_reactants_atoms_e": 0.05, "spin_on_them": 1.9, "structure_Å": "Ni 0.00 0.00 0.00; C -1.40 -2.73 -0.28; H -1.29 -3.36 -1.17; C -0.89 -3.05 1.04; H -0.66 -4.06 1.38; C -1.28 -1.96 1.90; H -1.11 -1.91 2.98; C -1.86 -0.97 1.12; H -2.29 -0.04 1.49; C -1.93 -1.45 -0.25; H -2.40 -0.94 -1.09; C 1.32 1.62 -0.74; H 2.38 1.43 -0.92; C 0.28 1.40 -1.68; H 0.40 1.06 -2.71; C -0.96 1.71 -1.03; H -1.95 1.65 -1.48; C -0.67 2.10 0.30; H -1.40 2.39 1.06; C 0.74 2.02 0.49; H 1.28 2.25 1.41; C 2.17 -1.14 2.00; H 2.47 -0.09 2.06; H 1.35 -1.32 2.71; H 3.02 -1.77 2.28; S 1.64 -1.55 0.32; H 0.33 -2.56 0.75"}], "lowest_complexes_found": [{"what": "the reactants' complex", "enthalpy_over_the_free_reactants_at_298_K_kJ_mol": {"ωB97M-V": -9.6, "PW6B95-D3(BJ)": -10.6, "PBE0-D3(BJ)": -10.3, "r²SCAN-D4": -9.4, "range": "1.2 kJ/mol, 12% of their mean size", "signs": "agree"}, "entropy_at_298_K_J_mol_K": -122.2, "parting": ["Ni–C 2.19 Å, order 0.38; summed over that group's 5 donor atoms, 1.90", "H–S 1.34 Å, order 0.95"], "forming": ["Ni–S 4.34 Å, order 0.00", "H–C 2.83 Å, order 0.00"], "charge_on_the_first_reactants_atoms_e": 0.0, "spin_on_them": 2.0}]}], "rates": {"°C": [100, 200, 300, 400], "log10_rate_constant_cm3_per_molecule_and_s": {"ωB97M-V": [-24.5, -22.2, -20.7, -19.6], "PW6B95-D3(BJ)": [-24.1, -21.9, -20.4, -19.4], "PBE0-D3(BJ)": [-21.0, -19.4, -18.3, -17.6], "r²SCAN-D4": [-20.5, -19.0, -18.0, -17.3], "range": [4.0, 3.2, 2.7, 2.3]}, "ωB97M-V_log10_chance_per_collision": [-15.0, -12.8, -11.3, -10.2], "ωB97M-V_limited_at_300_°C_by": "a saddle", "ωB97M-V_tunnelling_factor_at_the_highest_saddle": [1.6, 1.3, 1.2, 1.2]}, "run_times": ["search over shapes, conformers and spins, with the learned potential OrbMol-v2, 4 runs (6 to 21 atoms): 18 to 137 s each on 4 vCPUs (AMD EPYC, Intel Xeon).", "ωB97X-D3(BJ) relaxations and vibrations, and single points in four functionals, in PySCF, 2 runs (16 to 21 atoms): 2,360 to 5,911 s each on 8 vCPUs (AMD EPYC, Intel Xeon).", "ωB97X-D3(BJ) relaxations and vibrations, and single points in four functionals, in PySCF, 2 runs (6 to 11 atoms): 39 to 154 s each on 4 vCPUs (AMD EPYC).", "search for a reaction's path, with the learned potential OrbMol-v2, 2 runs (27 atoms): 1,149 to 1,238 s each on 16 vCPUs (AMD EPYC).", "ωB97X-D3(BJ) saddle search and vibrations, and single points in four functionals, in PySCF (27 atoms): 5,148 s on 16 vCPUs (AMD EPYC).", "ωB97X-D3(BJ) relaxation of a complex, its vibrations, and single points in four functionals, in PySCF (27 atoms): 4,679 s on 16 vCPUs (AMD EPYC)."]}